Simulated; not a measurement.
{"formula": "BaP15", "space_group": "P-1", "property": "orbital make-up of the electronic states", "method": {"name": "r²SCAN+rVV10, with Löwdin's projections of the states", "program": "our DFT code", "known_error": "In our tests on 61 crystals, our DFT code and VASP agreed within 0.05 eV on a centre and 1 point on a share nine times in ten, but another choice of orbitals often changes a share by 10 to 60% of itself, and typically moves a centre by 0.1 eV, or by 0.3 for an early metal's d and 0.7 for a metal's p."}, "notes": ["Our DFT code projects the states on free atoms' orbitals, made orthogonal by Löwdin's method, and our own script averages over energy, so counts and shares are approximate.", "A shell's centre is the mean energy of the middle 80% of its filled states, over all its element's atoms, and its marks are the means around their 10% and 90% points. Its count includes its share of the bonds, so a formally empty shell has one too.", "Energies are from the Fermi level, and states are counted down to −17 eV. A shell may have gaps between its marks, so its centre is a mean and needn't be a level. Weight in a distant band can pull a mark far out, and the centre too.", "Densities of states are of both spins, and are converged to about 5%, except beside narrow peaks and in dips. Those at the Fermi level are averaged over about 0.1 eV, so beside a steep edge they take in its tail.", "The rest of the states lies in shells that aren't named, such as most elements' outer s, or in no orbital, as between the atoms. Most metals' empty p shells aren't projected on, so their neighbours' counts and shares take in part of that weight.", "The empty d shell of Ba is projected on for the shares, and not for the counts.", "The d shell of Ba is wide enough to take in part of the neighbours' states, so its weight at the Fermi level can be too high.", "These states are calculated without spin–orbit coupling, which would split Ba 5p."], "structure": {"cell": {"a": 7.149, "b": 9.152, "c": 11.642, "alpha": 89.91, "beta": 101.51, "gamma": 107.97}, "sites": [["Ba", "2i", 0.2153, 0.2124, 0.5006], ["P", "2i", 0.0054, 0.3493, 0.9171], ["P", "2i", 0.0363, 0.8906, 0.1428], ["P", "2i", 0.0324, 0.433, 0.3272], ["P", "2i", 0.0934, 0.7703, 0.7965], ["P", "2i", 0.1245, 0.8973, 0.3327], ["P", "2i", 0.2221, 0.5779, 0.2176], ["P", "2i", 0.2531, 0.4985, 0.6802], ["P", "2i", 0.2763, 0.8841, 0.6717], ["P", "2i", 0.2998, 0.4608, 0.8753], ["P", "2i", 0.324, 0.9819, 0.083], ["P", "2i", 0.3318, 0.6938, 0.94], ["P", "2i", 0.3527, 0.7869, 0.3397], ["P", "2i", 0.3904, 0.2274, 0.127], ["P", "2i", 0.4538, 0.0953, 0.7827], ["P", "2i", 0.474, 0.7238, 0.6783]], "relaxed_in": "r²SCAN+rVV10", "starting_structure": "a guess, made by putting other elements into another crystal's structure, and relaxing or resizing it with learned potentials"}, "values": {"filled_shells": {"Ba 5p": {"electrons_per_atom": 6.0, "centre_eV": -14.5, "lower_mark_eV": -14.9, "upper_mark_eV": -13.7}, "P 3p": {"electrons_per_atom": 3.4, "centre_eV": -5.26, "lower_mark_eV": -11.4, "upper_mark_eV": -2.3}}, "states_at_the_fermi_level_per_eV_per_atom": 0.3, "mean_states_per_eV_per_atom_in_ranges_from_the_fermi_level": {"−1.5 to 0 eV": 0.042, "−0.3 to 0 eV": 0.17, "0 to 0.3 eV": 0.36, "0 to 1.5 eV": 0.52}, "shares_at_the_fermi_level_percent": {"P 3p": 66, "Ba 5d": 11, "the rest": 23}, "states_at_the_fermi_level_per_eV_per_atom_of_its_element": {"Ba 5d": 0.53, "P 3p": 0.21}}, "ground_state": {"method": "r²SCAN+rVV10", "program": "our DFT code", "energy_above_hull_meV_per_atom": 49, "magnetic_order": "none"}, "notes_on_the_results": {"notes": ["Within 1.5 eV of the Fermi level the density of states, per eV and atom and averaged over about 0.1 eV, is highest (0.72) at +1.35 eV. Unaveraged, it is under 0.002, as in a gap or a very light band, from about −1.59 to −0.64 eV.", "The remaining notes are on the crystal's structure and ground state.", "The ground state's Fermi level lies about 0.6 eV above a gap of about 0.9 eV, with 2 electrons between them for every 32 atoms."]}, "run_times": {"this_property": ["Our DFT code, r²SCAN+rVV10 single point with density of states, 2 runs (32 atoms, 72 k-points, 480-point k-mesh for the density of states): 2.7 to 2.9 min each on 16 vCPUs (AMD EPYC).", "Of these, the runs added for the analysis of the shells (methods run: r²SCAN+rVV10) used 46 vCPU-minutes.", "Of these, the runs added for the analysis of the Fermi level (methods run: r²SCAN+rVV10) used 43 vCPU-minutes.", "A calculation may also rest on runs that weren't added for it."]}}